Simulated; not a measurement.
{"formula": "Hf8Pd3Cu", "space_group": "P4/mmm", "property": "Bader charges", "method": {"name": "r²SCAN, with Bader's analysis of the density", "program": "our DFT code", "known_error": "In our tests on over 100 crystals, our DFT code's and VASP's mean charges of an element differed by 0.01 e in the median, and by about 0.3 e at most, in perchlorates, where our DFT code's match a calculation with all the electrons."}, "notes": ["A Bader charge is not an oxidation state: in a salt it's usually smaller, and in an alloy it also counts how the atoms share the space.", "Our own script averages the atoms' charges, and gives any maximum of the density on a bond between two like atoms of a non-metal or metalloid to those atoms.", "Electrons between the atoms, as in an electride, count as an atom's unless the density has a maximum there.", "The values leave out spin–orbit coupling."], "caution": "Some of these results are doubtful; see the notes after them.", "values": {"mean_charges_e": {"Hf": null, "Pd": -1.49, "Cu": -1.18}, "mean_basin_volumes_Å3": {"Hf": 17.4, "Pd": 22.2, "Cu": 19.0}, "electrons_outside_the_atoms_per_formula_unit": null}, "structure": {"cell": {"a": 3.238, "c": 21.878}, "sites": [["Hf", "2g", 0, 0, 0.1716], ["Hf", "2g", 0, 0, 0.3302], ["Hf", "2h", 0.5, 0.5, 0.0794], ["Hf", "2h", 0.5, 0.5, 0.4227], ["Pd", "1a", 0, 0, 0], ["Pd", "2h", 0.5, 0.5, 0.2511], ["Cu", "1b", 0, 0, 0.5]], "relaxed_in": "r²SCAN", "starting_structure": "a guess, made by putting other elements into another crystal's structure, and relaxing or resizing it with learned potentials"}, "ground_state": {"method": "r²SCAN", "program": "our DFT code", "energy_above_hull_meV_per_atom": 4, "magnetic_order": "none"}, "notes_on_the_results": {"notes": ["The density has maxima away from the nuclei, whose 1.10 electrons per formula unit belong to no atom.", "Some are so faint that a small change of the density could remove them. Hf has +0.84 e with them and about +0.71 without, so its charge is not settled.", "The basins leave out 2% of the cell, where the density is under 0.001 electrons per bohr³ or belongs to no atom."]}, "run_times": {"this_property": ["Our DFT code, r²SCAN single point with Bader charges (12 atoms, 484 k-points): 2.5 min on 4 vCPUs (Intel Xeon)."]}}